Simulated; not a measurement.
{"film": "amorphous InGaZnO₄", "defect": "an added H₂ molecule", "series": "H₂ molecules in amorphous InGaZnO₄, from site to site", "method": "Plane-wave PAW DFT in our DFT code, at the one k-point (¼, ¼, ¼) and at the film's own fixed lattice. r²SCAN found the structures, with the middle of a smooth cutoff at 330 eV in the searches and then at 540 eV. HSE06, DD-PBE0 and HISS are single points at those structures, at 510 eV. DD-PBE0 has 1/ε∞ = 0.276 of exact exchange, by the film's calculated ε∞, and HISS is a double range-separated hybrid. An even number of electrons was relaxed without spin, and then tested for a lower magnetic state in r²SCAN, but in the hybrids only at saddles with a narrow gap. \"HSE06, relaxed\" is no single point, but has each structure converged again in HSE06. At each charge DFT relaxed starting structures about the site, and for a full shell that stayed there a learned potential proposed more. The lowest form at the site was taken, which needn't be the lowest in the cell. Where hops were searched, it then settled, step by step, into any lower minimum that it reaches with its electrons kept, either over less than 0.2 eV or, if that minimum is no hop away, by a way no higher than its lowest hop. Values are for the settled form unless they say otherwise. Only intact H₂ was searched, and a split pair may lie lower. Its turning is treated as a harmonic vibration, which is crude in a wide void. A hop moves an O or H by over 1.5 Å to another site, or changes what an H is bonded to. It keeps any trapped electrons at every minimum and saddle on its way, and in r²SCAN has a barrier back of at least 0.15 eV. Its barrier is r²SCAN's highest saddle over the start, with no zero-point energy or correction for images. Where it has several, those within 0.1 eV of that one were tested too, and some lower ones, as where its prefactor is large. Its rate adds the waiting time over any of them that lengthens the wait by a quarter or more in some method. An untested one may still be the slowest. A rate is along that one way, and counts no time in any minimum but the start. A hop's end may fall further. A single hop may be undone, so these aren't the activation energies of diffusion. Climbing-image nudged elastic bands (NEBs) ran towards the likeliest neighbouring minima. A saddle was sought at each hump, and any that converged was relaxed down both sides, until saddles, or NEBs with no hump, joined the two ends, or a few rounds had run. The lowest hops found are given, with each sort of end in turn. Rates are from harmonic transition-state theory with quantum modes and no thermal expansion, times Skodje and Truhlar's tunnelling factor for a parabolic barrier. A prefactor is one saddle's rate divided by exp(−barrier/kT), so it includes the zero-point energy, which the barrier leaves out. Every method's rate has r²SCAN's prefactor, in which any other mode within 15 cm⁻¹ of zero counts as 15. The modes are the whole cell's, at the lower cutoff. Structures and charges are r²SCAN's. In, Ga and Zn count as bonded to O within 2.65, 2.35 and 2.5 Å, and to H within 2.45, 2.2 and 2.25. A bond to O is broken or made if it passes that by 0.15 Å on both sides. Coordinates are in Å from the O, the vacant site, the H or the middle of two H.", "film's_making": "The film is modelled by 8 cubic, periodic and stoichiometric cells of 168 atoms, with no surface and no hydrogen of their own. A learned potential cooled each from a melt, at 10 K/ps from 1,900 to 700 K, at no pressure. r²SCAN relaxed the cells to zero pressure, though a cube keeps a shear stress of about 1 GPa, and aged them: it put a vacancy (neutral, and +2) or a proton at each O, or a hydride beside each metal atom, relaxed, undid that and relaxed again, and kept any form that was over 0.04 eV lower with no O–O or metal–metal bond. A wider search can still find lower ones. A sputtered or ALD film isn't made so, and its structure may differ.", "known_errors": "At 34 sites r²SCAN's search was repeated with twice the effort and another seed. Of their 50 lowest barriers, 37 stayed within 0.05 eV. The rest moved by a median of 24%, and three several-fold, mostly as the defect began in another form. At the full cutoff and with opposite finite differences, 12 hops' r²SCAN prefactors moved by 0.08 of a decade (root mean square; 20%), but the harmonic approximation itself wasn't tested. Converged again in cells eight times as large, in r²SCAN at the lower cutoff, 61 barriers moved by 0.10 eV (root mean square; 12% of their mean), and most where the defect rearranges the film widely. Nine more had saddles whose filled level lay over r²SCAN's conduction edge or within 0.3 eV of it, and at least four of those ionised. Even with their electrons kept at the defect, the nine fell by 25% on average (17% in HSE06 at those structures), and two by over 75%. At the same structures, 31 r²SCAN barriers differed in VASP by 0.05 eV (root mean square; 6%). Against the RPA at the same structures, 36 barriers of defects with H were on average 12% lower in r²SCAN, and 7 to 8% in HSE06 and DD-PBE0, while HISS's scattered by 12%. For 24 of bare vacancies, the root mean square difference was 5% in HSE06 and DD-PBE0, 10% in r²SCAN and 14% in HISS.", "lab_check": "We found no measured barrier or rate that is known to be this defect's, so these values are unchecked. Models of films' anneals and transistors' drift that were built on like calculations have missed their tests against measurements.", "cell": {"atoms": "In24 Ga24 Zn24 O96", "side_Å": 12.85, "film's_density_g/cm³": 5.84}, "site": "cell 7, site 95, an O that was chosen beside its cell's widest void", "charges": [{"charge": "0", "start": {"hydrogen_is": "H₂", "hydrogen": [{"nearest_O_Å": 2.45, "other_H_Å": 0.75, "Bader_charge_e": -0.04}, {"nearest_O_Å": 2.497, "other_H_Å": 0.75, "Bader_charge_e": 0.01}]}, "search": "33 relaxations at neighbouring places, 31 NEBs and 27 saddles", "hops": [{"hop": "from H₂ to one H on metal and a hydroxyl", "saddles_on_the_way": 1, "H_moves_Å": [2.03, 1.76], "film's_change": {"furthest_move": "O by 0.79 Å", "move_over_0.5_Å": "1 O and 1 Zn", "bonds_broken": "1 In–O", "bonds_made": "1 Zn–O"}, "saddle": {"its_unstable_mode_moves_most": "H", "hydrogen": [{"nearest_O_Å": 1.499, "its_metals": "In at 2.36 Å (4 O)", "other_H_Å": 0.845, "Bader_charge_e": 0.27}, {"nearest_O_Å": 2.343, "its_metals": "In at 2.11 Å (4 O)", "other_H_Å": 0.845, "Bader_charge_e": -0.28}], "atoms_within_3.5_Å_of_the_moving_H_xyz": "H 0.00 0.00 0.00; H -0.73 -0.33 -0.26; O 1.29 0.61 0.46; In -0.59 0.33 -2.26; Zn 1.08 0.09 2.38; Zn 1.02 2.45 -0.15; Zn 2.62 -0.67 -0.19; O -0.47 2.35 -1.53; O -0.32 -1.83 -2.39; O -0.62 1.05 2.79; O -2.62 1.57 0.08; O 0.09 -3.11 0.51; O -0.09 -1.56 2.93; Ga -1.22 -2.68 1.84", "imaginary_wavenumber_cm⁻¹": 477}, "end": {"hydrogen_is": "one H on metal and a hydroxyl", "hydrogen": [{"nearest_O_Å": 0.996, "next_O_Å": 2.94, "between_those_O_Å": 3.02, "nearest_O's_metals": "Zn at 2.06 Å (4 O), Zn at 2.07 Å (4 O), Zn at 2.11 Å (5 O)", "other_H_Å": 1.336, "Bader_charge_e": 0.55}, {"nearest_O_Å": 2.315, "its_metals": "In at 1.76 Å (4 O)", "other_H_Å": 1.336, "Bader_charge_e": -0.39}]}, "end_over_the_start_eV": {"r²SCAN": -0.12, "HSE06": -0.32, "DD-PBE0": -0.35, "HISS": -0.43, "HSE06, relaxed": -0.31}, "barrier_eV": {"r²SCAN": 0.42, "HSE06": 0.33, "DD-PBE0": 0.31, "HISS": 0.27, "HSE06, relaxed": 0.34}, "barrier's_range_across_methods": {"eV": 0.15, "percent_of_their_mean": 46}, "zero-point_change_eV": 0.03, "rates": {"100 °C": {"prefactor_THz": 0.77, "log10_of_the_rate_per_second": {"r²SCAN": 6.2, "HSE06": 7.5, "DD-PBE0": 7.6, "HISS": 8.3, "HSE06, relaxed": 7.3}, "range_in_decades": 2.1, "H's_rate_over_D's": 1.8}, "250 °C": {"prefactor_THz": 0.68, "log10_of_the_rate_per_second": {"r²SCAN": 7.8, "HSE06": 8.7, "DD-PBE0": 8.8, "HISS": 9.3, "HSE06, relaxed": 8.6}, "range_in_decades": 1.5, "H's_rate_over_D's": 1.8}, "400 °C": {"prefactor_THz": 0.59, "log10_of_the_rate_per_second": {"r²SCAN": 8.6, "HSE06": 9.3, "DD-PBE0": 9.4, "HISS": 9.8, "HSE06, relaxed": 9.3}, "range_in_decades": 1.1, "H's_rate_over_D's": 1.7}}}, {"hop": "from H₂ to one H on metal and a hydroxyl", "saddles_on_the_way": 2, "H_moves_Å": [1.6, 0.66], "film's_change": {"furthest_move": "Zn by 1.04 Å", "move_over_0.5_Å": "1 Zn and 1 O", "bonds_broken": "1 In–O, 1 Ga–O and 1 Zn–O", "bonds_made": "1 Zn–O"}, "saddle": {"its_unstable_mode_moves_most": "H", "hydrogen": [{"nearest_O_Å": 1.286, "next_O_Å": 2.49, "between_those_O_Å": 2.56, "nearest_O's_metals": "Zn at 1.98 Å (4 O), In at 2.06 Å (6 O), In at 2.28 Å (6 O)", "other_H_Å": 0.974, "Bader_charge_e": 0.4}, {"nearest_O_Å": 2.255, "its_metals": "Ga at 1.96 Å (5 O)", "other_H_Å": 0.974, "Bader_charge_e": -0.42}], "atoms_within_3.5_Å_of_the_moving_H_xyz": "H 0.00 0.00 0.00; H -0.22 -0.76 -0.57; O 0.28 0.89 0.88; Ga -0.20 -2.37 0.54; O 0.87 -1.40 1.86; Zn 2.03 0.23 1.54; In -0.77 -0.25 2.55; O -1.65 1.87 -1.18; O -1.83 -1.62 1.30; In -1.03 2.48 0.75; O 2.09 0.80 -1.76; O 1.16 -2.94 -0.73; O -2.43 1.02 2.02; In 0.66 0.57 -3.28; Ga -2.59 0.66 -2.16; O -3.25 -0.72 -1.01", "imaginary_wavenumber_cm⁻¹": 858}, "end": {"hydrogen_is": "one H on metal and a hydroxyl", "hydrogen": [{"nearest_O_Å": 0.982, "next_O_Å": 2.54, "between_those_O_Å": 3.06, "nearest_O's_metals": "Zn at 2.06 Å (4 O), In at 2.10 Å (6 O), In at 2.46 Å (6 O)", "other_H_Å": 1.794, "Bader_charge_e": 0.59}, {"nearest_O_Å": 2.52, "its_metals": "Ga at 1.69 Å (5 O)", "other_H_Å": 1.794, "Bader_charge_e": -0.51}]}, "end_over_the_start_eV": {"r²SCAN": 0.2, "HSE06": 0.05, "DD-PBE0": 0.03, "HISS": -0.05, "HSE06, relaxed": 0.05}, "barrier_eV": {"r²SCAN": 0.52, "HSE06": 0.45, "DD-PBE0": 0.44, "HISS": 0.39, "HSE06, relaxed": 0.45}, "barrier's_range_across_methods": {"eV": 0.13, "percent_of_their_mean": 29}, "zero-point_change_eV": 0.01, "rates": {"100 °C": {"prefactor_THz": 4.0, "log10_of_the_rate_per_second": {"r²SCAN": 5.6, "HSE06": 6.6, "DD-PBE0": 6.7, "HISS": 7.4, "HSE06, relaxed": 6.6}, "range_in_decades": 1.8, "H's_rate_over_D's": 3.1}, "250 °C": {"prefactor_THz": 2.2, "log10_of_the_rate_per_second": {"r²SCAN": 7.4, "HSE06": 8.0, "DD-PBE0": 8.1, "HISS": 8.6, "HSE06, relaxed": 8.0}, "range_in_decades": 1.3, "H's_rate_over_D's": 2.5}, "400 °C": {"prefactor_THz": 1.5, "log10_of_the_rate_per_second": {"r²SCAN": 8.3, "HSE06": 8.8, "DD-PBE0": 8.9, "HISS": 9.3, "HSE06, relaxed": 8.8}, "range_in_decades": 1.0, "H's_rate_over_D's": 2.2}}}, {"hop": "H₂ moves to another place", "saddles_on_the_way": 2, "H_moves_Å": [3.28, 4.28], "film's_change": {"furthest_move": "Zn by 1.18 Å", "move_over_0.5_Å": "2 Zn and 2 O", "bonds_broken": "1 In–O and 1 Zn–O", "bonds_made": "1 Zn–O"}, "saddle": {"its_unstable_mode_moves_most": "H", "hydrogen": [{"nearest_O_Å": 1.879, "other_H_Å": 0.761, "Bader_charge_e": 0.06}, {"nearest_O_Å": 1.962, "its_metals": "Zn at 1.94 Å (5 O)", "other_H_Å": 0.761, "Bader_charge_e": -0.08}], "atoms_within_3.5_Å_of_the_moving_H_xyz": "H 0.00 0.00 0.00; H 0.43 -0.25 -0.57; Zn 0.64 -0.73 1.68; O -1.20 0.40 1.50; O 0.80 -0.01 -2.40; Zn 0.54 1.90 -1.95; O -0.68 -2.23 1.60; O 1.15 1.09 2.39; In -2.50 1.64 0.55; O 2.49 -1.39 1.13; Zn 2.16 -1.32 -2.02; Zn 1.75 2.56 1.00; O 0.63 3.28 -0.43; O -2.99 0.94 -1.38; Ga -0.61 1.55 3.02", "imaginary_wavenumber_cm⁻¹": 237}, "end": {"hydrogen_is": "H₂", "hydrogen": [{"nearest_O_Å": 1.862, "its_metals": "Zn at 2.23 Å (4 O)", "other_H_Å": 0.761, "Bader_charge_e": 0.08}, {"nearest_O_Å": 2.346, "its_metals": "Zn at 2.16 Å (5 O), Zn at 2.17 Å (4 O)", "other_H_Å": 0.761, "Bader_charge_e": -0.11}]}, "end_over_the_start_eV": {"r²SCAN": 0.47, "HSE06": 0.38, "DD-PBE0": 0.35, "HISS": 0.27, "HSE06, relaxed": 0.39}, "barrier_eV": {"r²SCAN": 0.65, "HSE06": 0.53, "DD-PBE0": 0.51, "HISS": 0.41, "HSE06, relaxed": 0.55}, "barrier's_range_across_methods": {"eV": 0.24, "percent_of_their_mean": 45}, "zero-point_change_eV": 0.05, "rates": {"100 °C": {"prefactor_THz": 1.1, "log10_of_the_rate_per_second": {"r²SCAN": 3.3, "HSE06": 4.8, "DD-PBE0": 5.2, "HISS": 6.5, "HSE06, relaxed": 4.6}, "range_in_decades": 3.2, "H's_rate_over_D's": 1.4}, "250 °C": {"prefactor_THz": 1.5, "log10_of_the_rate_per_second": {"r²SCAN": 5.9, "HSE06": 7.0, "DD-PBE0": 7.3, "HISS": 8.2, "HSE06, relaxed": 6.8}, "range_in_decades": 2.3, "H's_rate_over_D's": 1.5}, "400 °C": {"prefactor_THz": 1.6, "log10_of_the_rate_per_second": {"r²SCAN": 7.3, "HSE06": 8.2, "DD-PBE0": 8.4, "HISS": 9.1, "HSE06, relaxed": 8.1}, "range_in_decades": 1.8, "H's_rate_over_D's": 1.5}}}]}], "note_on_the_runs": "A run of rough relaxations has up to four, with the time of all and the steps of the longest.", "run_times": ["rough r²SCAN relaxations of a search, in our DFT code, 9 runs (170 atoms): 92 to 467 s each on 8 vCPUs (AMD EPYC).", "rough r²SCAN bands, with their saddles and descents, in our DFT code, 31 runs (170 atoms): 188 to 1,666 s each on 8 vCPUs (AMD EPYC, Intel Xeon).", "r²SCAN saddle search and single point, in our DFT code, 3 runs (170 atoms): 239 to 333 s each on 8 vCPUs (AMD EPYC).", "single points in HSE06, DD-PBE0, HISS, with the search for lower states, in our DFT code, 6 runs (170 atoms): 37 to 62 s each on one H200.", "HSE06 saddle search and single point, in our DFT code, 3 runs (170 atoms): 30 to 38 s each on one H200.", "r²SCAN relaxation and single point, in our DFT code, 3 runs (170 atoms): 183 to 278 s each on 8 vCPUs (AMD EPYC).", "HSE06 relaxation and single point, in our DFT code, 3 runs (170 atoms): 22 to 31 s each on one H200.", "the whole cell's rough r²SCAN force constants, by finite differences, in our DFT code, 4 runs (170 atoms): 163 to 178 s each on one H200."]}